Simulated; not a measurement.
{"series": "Single impacts of Cl at 5 eV on Si(100), along the normal, aimed at a point 0.1 Å from the highest atom of the first element in the host's formula", "what_changes": "the surface's ending or coverage, and with it the atoms at the aim", "about": "These values are gathered from the members' own records, and the series may have further members that aren't given here. A pair of members is compared in the methods that have both. The methods disagree on it if two put it in opposite orders, each by more than any stated margin, and it's otherwise too close to tell if one is within that margin. Signs are counted likewise. A percentage is null where the mean size is within the margin. Agreement between methods doesn't show that they're right.", "quantities": [{"quantity": "the share of its energy that the projectile takes away, in %", "methods_and_checks": ["Each value is from one trajectory of a neutral atom into a slab at rest, by Born–Oppenheimer dynamics in VASP in the functional that is named. It hasn't been checked against measurements. The periodic cells are small, which can change what leaves and the damage. Such cells were tested against much larger ones with Ar, on a learned potential. Where either cell lost an atom off its top, both lost as many in about 70%. The counts of broken bonds differed by 28% of their mean. Bonds are judged by distance."], "members": [{"member": "Si(100)-(2×1), with one Br on each dimer atom", "note": "In r²SCAN: The Cl is reflected, and keeps 1.24 eV (24.7% of its energy). Nothing else leaves within 486 fs. No bond is left broken or new.", "r²SCAN": 24.7}, {"member": "Si(100)-(2×1), with one Cl on each dimer atom", "note": "In r²SCAN: The Cl stays, and once relaxed lies 2.2 Å above the host's top, bonded to 1 Si (2.08 Å). Nothing leaves within 345 fs. Once relaxed, atoms of the slab that have moved by over 1 Å: 1 Cl (it began 1.9 Å above the host's top). The furthest move is 1.09 Å. Bonds between its remaining atoms that are broken: 1 Si–Si. New ones: none.", "r²SCAN": 0.0}, {"member": "Si(100)-(2×1), with one F on each dimer atom", "note": "In r²SCAN: The Cl stays, and once relaxed lies 1.9 Å above the host's top, bonded to 1 Si (2.06 Å). Nothing leaves within 390 fs. Once relaxed, atoms of the slab that have moved by over 1 Å: 1 F (it began 1.5 Å above the host's top). The furthest move is 2.13 Å. Bonds between its remaining atoms that are broken: 1 Si–Si. New ones: none.", "r²SCAN": 0.0}, {"member": "bare Si(100), with buckled dimers (p(2×2))", "note": "In r²SCAN: The Cl stays, and once relaxed lies 1.7 Å above the host's top, bonded to 1 Si (2.08 Å). Nothing leaves within 339 fs. Once relaxed, the slab's remaining atoms are within 0.6 Å of their places, and no bond between them is broken or new.", "r²SCAN": 0.0}, {"member": "bare Si(100), with buckled dimers (p(2×2)), after adding 13.5 F per nm²", "note": "In r²SCAN: The Cl stays, and once relaxed lies 1.5 Å above the host's top, bonded to 1 Si (2.04 Å). Nothing leaves within 254 fs. Once relaxed, atoms of the slab that have moved by over 1 Å: none. The furthest move is 0.82 Å. Bonds between its remaining atoms that are broken: 1 Si–Si. New ones: none.", "r²SCAN": 0.0}]}, {"quantity": "the projectile's greatest depth beneath the top layer of Si atoms, in Å", "methods_and_checks": ["Each value is from one trajectory of a neutral atom into a slab at rest, by Born–Oppenheimer dynamics in VASP in the functional that is named. It hasn't been checked against measurements. That layer's height is the one above which the slab at rest has about one such atom per 30 Å²."], "members": [{"member": "Si(100)-(2×1), with one Br on each dimer atom", "note": "Its highest Si, which is bonded to 3 Si and 1 Br, lies 0.0 Å above that layer, and its highest atom of any kind 2.1 Å.", "r²SCAN": -3.56}, {"member": "Si(100)-(2×1), with one Cl on each dimer atom", "note": "Its highest Si, which is bonded to 3 Si and 1 Cl, lies 0.0 Å above that layer, and its highest atom of any kind 1.9 Å.", "r²SCAN": -1.48}, {"member": "Si(100)-(2×1), with one F on each dimer atom", "note": "Its highest Si, which is bonded to 3 Si and 1 F, lies 0.0 Å above that layer, and its highest atom of any kind 1.5 Å.", "r²SCAN": -0.6}, {"member": "bare Si(100), with buckled dimers (p(2×2))", "note": "Its highest Si, which is bonded to 3 Si, lies 0.0 Å above that layer, and its highest atom of any kind 0.0 Å.", "r²SCAN": -0.2}, {"member": "bare Si(100), with buckled dimers (p(2×2)), after adding 13.5 F per nm²", "note": "Its highest Si, which is bonded to 2 Si and 2 F, lies 0.2 Å above that layer, and its highest atom of any kind 1.2 Å.", "r²SCAN": -1.62}]}, {"quantity": "the greatest kinetic energy of any of the slab's atoms, in eV", "methods_and_checks": ["Each value is from one trajectory of a neutral atom into a slab at rest, by Born–Oppenheimer dynamics in VASP in the functional that is named. It hasn't been checked against measurements."], "members": [{"member": "Si(100)-(2×1), with one Br on each dimer atom", "r²SCAN": 2.82}, {"member": "Si(100)-(2×1), with one Cl on each dimer atom", "r²SCAN": 3.24}, {"member": "Si(100)-(2×1), with one F on each dimer atom", "r²SCAN": 3.07}, {"member": "bare Si(100), with buckled dimers (p(2×2))", "r²SCAN": 7.66}, {"member": "bare Si(100), with buckled dimers (p(2×2)), after adding 13.5 F per nm²", "r²SCAN": 1.66}]}, {"quantity": "the potential energy at the step with the greatest force on the projectile, in eV", "methods_and_checks": ["Single points in VASP on structures from one r²SCAN trajectory for each member, counted from the slab at rest and the projectile far away. All the methods share those structures, and what an impact leaves is partly chance, so their agreement doesn't make a jump between members a trend. No such energy has been checked against a measurement."], "members": [{"member": "Si(100)-(2×1), with one Br on each dimer atom", "r²SCAN": 2.95, "r²SCAN+rVV10": 2.84, "PBEsol": 2.26, "RPBE": 3.08}, {"member": "Si(100)-(2×1), with one Cl on each dimer atom", "r²SCAN": 2.29, "r²SCAN+rVV10": 2.18, "PBEsol": 1.65, "RPBE": 2.4}, {"member": "Si(100)-(2×1), with one F on each dimer atom", "r²SCAN": 1.79, "r²SCAN+rVV10": 1.69, "PBEsol": 1.46, "RPBE": 1.99}, {"member": "bare Si(100), with buckled dimers (p(2×2))", "r²SCAN": 0.25, "r²SCAN+rVV10": 0.16, "PBEsol": 0.03, "RPBE": 0.8}, {"member": "bare Si(100), with buckled dimers (p(2×2)), after adding 13.5 F per nm²", "r²SCAN": 1.49, "r²SCAN+rVV10": 1.35, "PBEsol": 1.03, "RPBE": 1.9, "HSE06": 1.74}], "agreement": {"margin": 0.2, "all methods": {"on_each_member's_sign": {"agree": 4, "disagree": 0, "too_close_to_tell": 1}, "on_each_pair's_order": {"agree": 8, "disagree": 0, "too_close_to_tell": 2}}, "r²SCAN+rVV10 against r²SCAN": {"on_each_member's_sign": {"agree": 4, "disagree": 0, "too_close_to_tell": 1}, "on_each_pair's_order": {"agree": 10, "disagree": 0}, "mean_difference": -0.11, "mean_absolute_difference_as_percent_of_the_mean_size": 6.3, "mean_absolute_difference_in_changes_between_members_as_percent_of_their_mean_size": 1.8}, "PBEsol against r²SCAN": {"on_each_member's_sign": {"agree": 4, "disagree": 0, "too_close_to_tell": 1}, "on_each_pair's_order": {"agree": 9, "disagree": 0, "too_close_to_tell": 1}, "mean_difference": -0.468, "mean_absolute_difference_as_percent_of_the_mean_size": 26.7, "mean_absolute_difference_in_changes_between_members_as_percent_of_their_mean_size": 20.2}, "RPBE against r²SCAN": {"on_each_member's_sign": {"agree": 5, "disagree": 0}, "on_each_pair's_order": {"agree": 9, "disagree": 0, "too_close_to_tell": 1}, "mean_difference": 0.28, "mean_absolute_difference_as_percent_of_the_mean_size": 16.0, "mean_absolute_difference_in_changes_between_members_as_percent_of_their_mean_size": 18.7}}}, {"quantity": "the lasting energy of the relaxed slab and of all that left it, in eV", "methods_and_checks": ["Single points in VASP on structures from one r²SCAN trajectory for each member, counted from the slab at rest and the projectile far away. All the methods share those structures, and what an impact leaves is partly chance, so their agreement doesn't make a jump between members a trend. No such energy has been checked against a measurement. The periodic cells are small, which can change what leaves and the damage. Such cells were tested against much larger ones with Ar, on a learned potential. Where either cell lost an atom off its top, both lost as many in about 70%. The counts of broken bonds differed by 28% of their mean. Bonds are judged by distance."], "members": [{"member": "Si(100)-(2×1), with one Br on each dimer atom", "note": "No bond is left broken or new."}, {"member": "Si(100)-(2×1), with one Cl on each dimer atom", "note": "One k-point couples the damage to its periodic images, so each method's value includes +0.11 eV, by which a shifted 2×2 mesh changes r²SCAN's on the same structures.", "r²SCAN": -1.21, "r²SCAN+rVV10": -1.41, "PBEsol": -1.58, "RPBE": -0.57}, {"member": "Si(100)-(2×1), with one F on each dimer atom", "note": "One k-point couples the damage to its periodic images, so each method's value includes +0.02 eV, by which a shifted 2×2 mesh changes r²SCAN's on the same structures.", "r²SCAN": -2.06, "r²SCAN+rVV10": -2.21, "PBEsol": -2.2, "RPBE": -1.6}, {"member": "bare Si(100), with buckled dimers (p(2×2))", "note": "One k-point couples the damage to its periodic images, so each method's value includes +0.13 eV, by which a shifted 2×2 mesh changes r²SCAN's on the same structures.", "r²SCAN": -3.83, "r²SCAN+rVV10": -3.94, "PBEsol": -3.79, "RPBE": -3.18}, {"member": "bare Si(100), with buckled dimers (p(2×2)), after adding 13.5 F per nm²", "note": "One k-point couples the damage to its periodic images, so each method's value includes +0.00 eV, by which a shifted 2×2 mesh changes r²SCAN's on the same structures.", "r²SCAN": -2.24, "r²SCAN+rVV10": -2.38, "PBEsol": -2.34, "RPBE": -1.79}], "agreement": {"margin": 0.3, "all methods": {"on_each_member's_sign": {"agree": 4, "disagree": 0}, "on_each_pair's_order": {"agree": 5, "disagree": 0, "too_close_to_tell": 1}}, "r²SCAN+rVV10 against r²SCAN": {"on_each_member's_sign": {"agree": 4, "disagree": 0}, "on_each_pair's_order": {"agree": 5, "disagree": 0, "too_close_to_tell": 1}, "mean_difference": -0.15, "mean_absolute_difference_as_percent_of_the_mean_size": 6.4, "mean_absolute_difference_in_changes_between_members_as_percent_of_their_mean_size": 3.5}, "PBEsol against r²SCAN": {"on_each_member's_sign": {"agree": 4, "disagree": 0}, "on_each_pair's_order": {"agree": 5, "disagree": 0, "too_close_to_tell": 1}, "mean_difference": -0.142, "mean_absolute_difference_as_percent_of_the_mean_size": 7.0, "mean_absolute_difference_in_changes_between_members_as_percent_of_their_mean_size": 15.8}, "RPBE against r²SCAN": {"on_each_member's_sign": {"agree": 4, "disagree": 0}, "on_each_pair's_order": {"agree": 5, "disagree": 0, "too_close_to_tell": 1}, "mean_difference": 0.55, "mean_absolute_difference_as_percent_of_the_mean_size": 23.6, "mean_absolute_difference_in_changes_between_members_as_percent_of_their_mean_size": 9.7}}}]}